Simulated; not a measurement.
{"material": "Fm-3m CaF₂(110) on P2₁2₁2₁ BaSiO₃(001)", "family": "junctions of semiconductors and insulators", "design": {"substrate": "BaSiO3", "film": "CaF2", "fit": 1}, "method": "One abrupt interface between two stoichiometric slabs in vacuum, at 0 K, with the film strained to the substrate. Indices are on the axes of each space group's standard setting. Each crystal was relaxed beforehand in r²SCAN+rVV10 in VASP. The learned potential PET-MAD ranked its faces and endings, and with D3 chose the arrangement, and but for magnetic metals and some other magnets set the film's thinning and inner displacements and each slab's far face, which DFT holds as they are. r²SCAN+rVV10 in our DFT code (PAW, 480 eV, dipole correction) relaxed up to 6 Å on each side of the interface, and the same atoms of each slab alone, for up to three pairs of endings. The values are those of the pair with the highest work of separation less the cost of its two cuts, which is the potential's less what the bare slabs gain in DFT. Band edges are those of the unstrained bulk crystals in HSE06, plus any spin–orbit shift from r²SCAN in VASP, lined up by the atoms' potentials in each slab's middle, and followed to the interface along any field there.", "check_against_measurements": {"summary": "The valence offsets were compared with published measurements on 103 pairs, whatever face was measured, and the conduction offsets on 40, many of them derived from measured gaps. They were 0.91 and 0.93 eV off (root mean square). Half of the valence offsets were within 0.38 eV, but 19 missed by over 1 eV, and the worst by 3.9 eV. Sorted afterwards, those with a face that is said to be made neutral by a partly filled plane, or with a warning of a field, did no better than predicting no change, and those with a gap of over 6 eV were about 1.2 eV off. The work and the dipole are unchecked. About a fifth of the library was added after this comparison: most of its magnets, ordered alloys and semimetals, every crystal of over 24 atoms, and those with Pr, Nd or a noble gas.", "properties": {"valence offset": {"bar": "missed, with a mean error in a change of 0.92 eV, against a bar of 0.35 and 1.76 for predicting no change", "least_change_taken_as_resolved": "0.95 eV"}, "conduction offset": {"bar": "missed, with a mean error in a change of 0.70 eV, against a bar of 0.35 and 1.42 for predicting no change", "least_change_taken_as_resolved": "0.95 eV"}}}, "known_limit": "Our DFT code often warns that a k-mesh, which is shifted off Γ, lacks the crystal's symmetry. For 107 bulk crystals with that warning, the HSE06 gaps were within 0.1 eV of VASP's. Its effect on the slabs is untested.", "warnings": ["Nothing tests how far the two crystals would react in time, or whether this interface could be grown. Other faces, endings or oxygen contents can give very different values."], "substrate": {"formula": "BaSiO3", "space_group": "P2_12_12_1", "lattice_lengths_A": [4.569, 5.577, 12.419], "face": "(001)", "cells_in_the_ending": 1, "outer_planes_before_relaxing": "O, Ba at 0.3 Å, SiO at 1.0 Å, O at 1.5 Å", "on_the_relaxed_bare_face": "each element's outermost atom lies at a depth of 0.0 Å for O, 0.3 Å for Ba and 1.1 Å for Si", "hse06_gap_eV": 6.46, "r2scan_rvv10_gap_without_spin_orbit_coupling_eV": 5.34, "spin_orbit_coupling_included": true, "bare_ionisation_energy_eV": 6.36, "bare_electron_affinity_eV": -0.09}, "film": {"formula": "CaF2", "space_group": "Fm-3m", "lattice_lengths_A": [5.427, 5.427, 5.427], "face": "(110)", "cells_in_the_ending": 1, "outer_planes_before_relaxing": "CaF₂, CaF₂ at 1.9 Å", "on_the_relaxed_bare_face": "each element's outermost atom lies at a depth of 0.0 Å for F and 0.2 Å for Ca", "note": "The lattice lengths are the unstrained crystal's, and the bare levels the strained film's.", "hse06_gap_eV": 9.49, "r2scan_rvv10_gap_without_spin_orbit_coupling_eV": 7.94, "spin_orbit_coupling_included": false, "bare_ionisation_energy_eV": 9.02, "bare_electron_affinity_eV": -0.48}, "fit": "5 cells of CaF₂(110) on 4 of BaSiO₃(001), with [001] along [010], in 101.9 Å² and 270 atoms; the film is strained by +2.8% and −4.7% in the plane and +1.7% along its normal", "values": {"valence_offset_eV": -2.71, "conduction_offset_eV": 0.32, "work_of_separation_J_per_m2": 0.98, "shortest_distance_across_A": 2.26, "interface_dipole_eV": -0.06, "alignment": "straddling (type I), with the lower conduction edge in BaSiO₃ and the higher valence edge in BaSiO₃"}, "standard_errors": {}, "definitions": {"valence_offset_eV": "The film's valence edge less the substrate's.", "conduction_offset_eV": "The film's conduction edge less the substrate's.", "work_of_separation_J_per_m2": "The energy to part the interface into two relaxed slabs, with the film still strained.", "shortest_distance_across_A": "The shortest distance between an atom of the substrate and one of the film.", "interface_dipole_eV": "How far joining raises the film's levels against the substrate's, from where a common vacuum level puts them."}, "search": ["the learned potential PET-MAD, with D3's dispersion, relaxed 32 placings, and has a work of separation of 1.09 J/m² for this one", "BaSiO₃ ends, before relaxing and in one cell of its face, in O, Ba at 0.3 Å, SiO at 1.0 Å, O at 1.5 Å", "CaF₂ ends, before relaxing and in one cell of its face, in CaF₂, CaF₂ at 1.9 Å"], "other_endings": [], "bonding": "shortest distance across 2.26 Å (Ca–O, the film's atom first); contacts within 1.17 times their covalent radii and 0.7 Å of both atoms' shortest: Ca–O 3.9 per nm² at 2.26–2.29 Å, F–Ba 7.8 per nm² at 2.66–3.11 Å", "structure": {"cell_A": [[0.0, 5.577, 0.0], [-18.278, 0.0, 0.0], [0.0, 0.0, 50.4]], "symbols": "O Ba O Si O O Si O Ba O O Ba O Si O O Si O Ba O O Ba O Si O O Si O Ba O O Ba O Si O O Si O Ba O O Ba O Si O O Si O Ba O O Ba O Si O O Si O Ba O O Ba O Si O O Si O Ba O O Ba O Si O O Si O Ba O O Ba O Si O O Si O Ba O O Ba O Si O O Si O Ba O O Ba O Si O O Si O Ba O O Ba O Si O O Si O Ba O Ca F F Ca F F Ca F F Ca F F Ca F F Ca F F Ca F F Ca F F Ca F F Ca F F Ca F F Ca F F Ca F F Ca F F Ca F F Ca F F Ca F F Ca F F Ca F F Ca F F Ca F F Ca F F Ca F F Ca F F Ca F F Ca F F Ca F F Ca F F Ca F F Ca F F Ca F F Ca F F Ca F F Ca F F Ca F F Ca F F Ca F F Ca F F Ca F F Ca F F Ca F F Ca F F Ca F F Ca F F Ca F F Ca F F Ca F F Ca F F Ca F F Ca F F", "substrate_atoms": 120, "positions_from_the_learned_potential_A": [[-10.24, 2.27, 7.07], [-12.45, 3.79, 7.36], [-10.24, 5.15, 7.85], [-9.94, 1.13, 8.12], [-12.87, 1.17, 8.5], [-10.58, 1.52, 9.63], [-12.21, 1.66, 9.95], [-12.5, 3.23, 10.14], [-10.16, 4.53, 10.81], [-12.55, 0.66, 11.16], [-10.3, 3.43, 13.19], [-12.65, 1.76, 13.51], [-10.31, 0.45, 14.1], [-10.61, 4.47, 14.36], [-12.23, 4.36, 14.73], [-9.95, 4.01, 15.82], [-12.89, 3.89, 16.19], [-12.59, 2.34, 16.45], [-10.37, 1.03, 17.04], [-12.58, 4.94, 17.36], [-10.29, 1.99, 19.56], [-12.43, 3.82, 19.81], [-10.2, 5.01, 20.56], [-9.96, 1.0, 20.79], [-12.88, 1.23, 20.98], [-10.67, 1.41, 22.28], [-12.32, 1.73, 22.48], [-12.45, 3.33, 22.57], [-10.1, 4.37, 23.56], [-12.95, 0.86, 23.64], [-5.67, 2.27, 7.07], [-7.88, 3.79, 7.36], [-5.67, 5.15, 7.85], [-5.37, 1.13, 8.12], [-8.3, 1.17, 8.5], [-6.01, 1.52, 9.63], [-7.64, 1.66, 9.95], [-7.93, 3.23, 10.14], [-5.59, 4.53, 10.81], [-7.98, 0.66, 11.16], [-5.73, 3.43, 13.19], [-8.08, 1.76, 13.51], [-5.74, 0.45, 14.1], [-6.04, 4.47, 14.36], [-7.66, 4.36, 14.73], [-5.38, 4.01, 15.82], [-8.33, 3.89, 16.19], [-8.03, 2.34, 16.45], [-5.8, 1.03, 17.04], [-8.01, 4.94, 17.36], [-5.66, 2.12, 19.33], [-7.91, 3.8, 19.82], [-5.7, 5.15, 20.36], [-5.34, 1.12, 20.54], [-8.33, 1.17, 21.13], [-5.95, 1.74, 21.95], [-7.53, 1.74, 22.46], [-7.92, 3.28, 22.66], [-5.47, 4.46, 23.31], [-7.58, 0.74, 23.69], [-1.1, 2.27, 7.07], [-3.31, 3.79, 7.36], [-1.1, 5.15, 7.85], [-0.8, 1.13, 8.12], [-3.73, 1.17, 8.5], [-1.44, 1.52, 9.63], [-3.07, 1.66, 9.95], [-3.36, 3.23, 10.14], [-1.02, 4.53, 10.81], [-3.41, 0.66, 11.16], [-1.16, 3.43, 13.19], [-3.52, 1.76, 13.51], [-1.17, 0.45, 14.1], [-1.47, 4.47, 14.36], [-3.09, 4.36, 14.73], [-0.81, 4.01, 15.82], [-3.76, 3.89, 16.19], [-3.46, 2.34, 16.45], [-1.23, 1.03, 17.04], [-3.44, 4.94, 17.36], [-1.08, 2.2, 19.34], [-3.31, 3.84, 19.71], [-1.09, 5.16, 20.1], [-0.77, 1.1, 20.46], [-3.7, 1.18, 20.86], [-1.41, 1.51, 21.94], [-3.02, 1.67, 22.3], [-3.29, 3.24, 22.49], [-1.03, 4.48, 23.26], [-3.33, 0.68, 23.51], [-14.8, 2.27, 7.07], [-17.02, 3.79, 7.36], [-14.81, 5.15, 7.85], [-14.51, 1.13, 8.12], [-17.44, 1.17, 8.5], [-15.15, 1.52, 9.63], [-16.78, 1.66, 9.95], [-17.07, 3.23, 10.14], [-14.73, 4.53, 10.81], [-17.12, 0.66, 11.16], [-14.87, 3.43, 13.19], [-17.22, 1.76, 13.51], [-14.88, 0.45, 14.1], [-15.18, 4.47, 14.36], [-16.8, 4.36, 14.73], [-14.52, 4.01, 15.82], [-17.46, 3.89, 16.19], [-17.16, 2.34, 16.45], [-14.94, 1.03, 17.04], [-17.15, 4.94, 17.36], [-14.79, 2.1, 19.38], [-17.01, 3.83, 19.71], [-14.78, 5.11, 20.37], [-14.49, 1.09, 20.59], [-17.43, 1.17, 20.83], [-15.21, 1.58, 22.01], [-16.84, 1.69, 22.31], [-17.14, 3.26, 22.48], [-14.83, 4.44, 23.3], [-17.24, 0.7, 23.49], [-8.44, 4.17, 43.12], [-6.61, 5.51, 43.32], [-6.62, 2.84, 43.33], [-6.62, 1.38, 41.44], [-8.44, 2.8, 41.33], [-8.44, 5.54, 41.32], [-8.45, 4.17, 39.37], [-6.62, 0.02, 39.4], [-6.62, 2.74, 39.41], [-6.62, 1.38, 37.44], [-8.44, 2.8, 37.44], [-8.44, 5.53, 37.44], [-8.44, 4.17, 35.49], [-6.62, 0.02, 35.49], [-6.62, 2.75, 35.49], [-6.62, 1.38, 33.54], [-8.44, 2.8, 33.54], [-8.44, 5.53, 33.54], [-8.44, 4.17, 31.59], [-6.62, 0.02, 31.59], [-6.62, 2.75, 31.59], [-6.6, 1.38, 29.67], [-8.41, 2.79, 29.67], [-8.41, 5.54, 29.69], [-8.46, 4.17, 27.76], [-6.68, 0.02, 27.7], [-6.66, 2.75, 27.65], [-6.85, 1.35, 25.8], [-8.65, 2.8, 25.7], [-8.71, 5.47, 25.88], [-12.1, 4.17, 43.12], [-10.27, 5.51, 43.32], [-10.27, 2.84, 43.33], [-10.27, 1.38, 41.44], [-12.1, 2.8, 41.33], [-12.1, 5.54, 41.32], [-12.1, 4.17, 39.37], [-10.27, 0.02, 39.4], [-10.27, 2.74, 39.41], [-10.27, 1.38, 37.44], [-12.1, 2.8, 37.44], [-12.1, 5.53, 37.44], [-12.1, 4.17, 35.49], [-10.27, 0.02, 35.49], [-10.27, 2.75, 35.49], [-10.27, 1.38, 33.54], [-12.1, 2.8, 33.54], [-12.1, 5.53, 33.54], [-12.1, 4.17, 31.59], [-10.27, 0.02, 31.59], [-10.27, 2.75, 31.59], [-10.28, 1.38, 29.78], [-12.14, 2.79, 29.66], [-12.14, 5.54, 29.69], [-12.1, 4.18, 27.74], [-10.28, 0.01, 27.94], [-10.28, 2.79, 27.89], [-10.29, 1.39, 26.2], [-11.9, 2.82, 25.71], [-11.86, 5.48, 25.86], [-15.75, 4.17, 43.12], [-13.93, 5.51, 43.32], [-13.93, 2.84, 43.33], [-13.93, 1.38, 41.44], [-15.75, 2.8, 41.33], [-15.75, 5.54, 41.32], [-15.76, 4.17, 39.37], [-13.93, 0.02, 39.4], [-13.93, 2.74, 39.41], [-13.93, 1.38, 37.44], [-15.76, 2.8, 37.44], [-15.76, 5.53, 37.44], [-15.76, 4.17, 35.49], [-13.93, 0.02, 35.49], [-13.93, 2.75, 35.49], [-13.93, 1.38, 33.54], [-15.76, 2.8, 33.54], [-15.76, 5.53, 33.54], [-15.76, 4.17, 31.59], [-13.93, 0.02, 31.59], [-13.93, 2.75, 31.59], [-13.95, 1.38, 29.66], [-15.77, 2.81, 29.57], [-15.77, 5.53, 29.59], [-15.7, 4.19, 27.58], [-13.87, 0.04, 27.69], [-13.89, 2.76, 27.63], [-13.69, 1.37, 25.76], [-15.53, 2.77, 25.44], [-15.52, 5.55, 25.65], [-1.13, 4.17, 43.12], [-17.58, 5.51, 43.32], [-17.58, 2.84, 43.33], [-17.58, 1.38, 41.44], [-1.13, 2.8, 41.33], [-1.13, 5.54, 41.32], [-1.13, 4.17, 39.37], [-17.58, 0.02, 39.4], [-17.58, 2.74, 39.41], [-17.58, 1.38, 37.44], [-1.13, 2.8, 37.44], [-1.13, 5.53, 37.44], [-1.13, 4.17, 35.49], [-17.58, 0.02, 35.49], [-17.58, 2.75, 35.49], [-17.58, 1.38, 33.54], [-1.13, 2.8, 33.54], [-1.13, 5.53, 33.54], [-1.13, 4.17, 31.59], [-17.58, 0.02, 31.59], [-17.58, 2.75, 31.59], [-17.58, 1.38, 29.61], [-1.13, 2.8, 29.53], [-1.13, 5.53, 29.55], [-1.13, 4.19, 27.54], [-17.53, 0.03, 27.57], [-17.54, 2.79, 27.51], [-17.45, 1.38, 25.66], [-1.13, 2.78, 25.42], [-1.12, 0.04, 25.63], [-4.79, 4.17, 43.12], [-2.96, 5.51, 43.32], [-2.96, 2.84, 43.33], [-2.96, 1.38, 41.44], [-4.79, 2.8, 41.33], [-4.79, 5.54, 41.32], [-4.79, 4.17, 39.37], [-2.96, 0.02, 39.4], [-2.96, 2.74, 39.41], [-2.96, 1.38, 37.44], [-4.79, 2.8, 37.44], [-4.79, 5.53, 37.44], [-4.79, 4.17, 35.49], [-2.96, 0.02, 35.49], [-2.96, 2.75, 35.49], [-2.96, 1.38, 33.54], [-4.79, 2.8, 33.54], [-4.79, 5.53, 33.54], [-4.79, 4.17, 31.59], [-2.96, 0.02, 31.59], [-2.96, 2.75, 31.59], [-2.96, 1.38, 29.61], [-4.77, 2.8, 29.57], [-4.78, 5.53, 29.59], [-4.84, 4.18, 27.6], [-3.0, 0.02, 27.58], [-2.99, 2.79, 27.52], [-3.08, 1.38, 25.68], [-5.01, 2.77, 25.47], [-5.0, 5.56, 25.69]], "relaxed_positions_A": [[-10.24, 2.27, 7.07], [-12.45, 3.79, 7.36], [-10.24, 5.15, 7.85], [-9.94, 1.13, 8.12], [-12.87, 1.17, 8.5], [-10.58, 1.52, 9.63], [-12.21, 1.66, 9.95], [-12.5, 3.23, 10.14], [-10.16, 4.53, 10.81], [-12.55, 0.66, 11.16], [-10.3, 3.43, 13.19], [-12.65, 1.76, 13.51], [-10.31, 0.45, 14.1], [-10.61, 4.47, 14.36], [-12.23, 4.36, 14.73], [-9.95, 4.01, 15.82], [-12.89, 3.89, 16.19], [-12.59, 2.34, 16.45], [-10.37, 1.03, 17.04], [-12.58, 4.94, 17.36], [-10.28, 1.99, 19.59], [-12.43, 3.8, 19.78], [-10.19, 5.01, 20.59], [-9.95, 1.0, 20.8], [-12.87, 1.23, 20.99], [-10.65, 1.42, 22.29], [-12.3, 1.73, 22.48], [-12.44, 3.33, 22.57], [-10.09, 4.37, 23.48], [-12.92, 0.86, 23.66], [-5.67, 2.27, 7.07], [-7.88, 3.79, 7.36], [-5.67, 5.15, 7.85], [-5.37, 1.13, 8.12], [-8.3, 1.17, 8.5], [-6.01, 1.52, 9.63], [-7.64, 1.66, 9.95], [-7.93, 3.23, 10.14], [-5.59, 4.53, 10.81], [-7.98, 0.66, 11.16], [-5.73, 3.43, 13.19], [-8.08, 1.76, 13.51], [-5.74, 0.45, 14.1], [-6.04, 4.47, 14.36], [-7.66, 4.36, 14.73], [-5.38, 4.01, 15.82], [-8.33, 3.89, 16.19], [-8.03, 2.34, 16.45], [-5.8, 1.03, 17.04], [-8.01, 4.94, 17.36], [-5.66, 2.12, 19.36], [-7.89, 3.79, 19.78], [-5.68, 5.14, 20.38], [-5.33, 1.11, 20.55], [-8.32, 1.16, 21.13], [-5.93, 1.71, 21.97], [-7.52, 1.73, 22.47], [-7.9, 3.28, 22.66], [-5.47, 4.46, 23.27], [-7.6, 0.74, 23.7], [-1.1, 2.27, 7.07], [-3.31, 3.79, 7.36], [-1.1, 5.15, 7.85], [-0.8, 1.13, 8.12], [-3.73, 1.17, 8.5], [-1.44, 1.52, 9.63], [-3.07, 1.66, 9.95], [-3.36, 3.23, 10.14], [-1.02, 4.53, 10.81], [-3.41, 0.66, 11.16], [-1.16, 3.43, 13.19], [-3.52, 1.76, 13.51], [-1.17, 0.45, 14.1], [-1.47, 4.47, 14.36], [-3.09, 4.36, 14.73], [-0.81, 4.01, 15.82], [-3.76, 3.89, 16.19], [-3.46, 2.34, 16.45], [-1.23, 1.03, 17.04], [-3.44, 4.94, 17.36], [-1.08, 2.18, 19.36], [-3.3, 3.82, 19.69], [-1.08, 5.14, 20.17], [-0.76, 1.09, 20.49], [-3.69, 1.18, 20.87], [-1.4, 1.52, 21.96], [-3.01, 1.67, 22.31], [-3.29, 3.23, 22.52], [-1.03, 4.47, 23.23], [-3.32, 0.67, 23.51], [-14.8, 2.27, 7.07], [-17.02, 3.79, 7.36], [-14.81, 5.15, 7.85], [-14.51, 1.13, 8.12], [-17.44, 1.17, 8.5], [-15.15, 1.52, 9.63], [-16.78, 1.66, 9.95], [-17.07, 3.23, 10.14], [-14.73, 4.53, 10.81], [-17.12, 0.66, 11.16], [-14.87, 3.43, 13.19], [-17.22, 1.76, 13.51], [-14.88, 0.45, 14.1], [-15.18, 4.47, 14.36], [-16.8, 4.36, 14.73], [-14.52, 4.01, 15.82], [-17.46, 3.89, 16.19], [-17.16, 2.34, 16.45], [-14.94, 1.03, 17.04], [-17.15, 4.94, 17.36], [-14.78, 2.1, 19.41], [-17.0, 3.81, 19.69], [-14.77, 5.1, 20.39], [-14.48, 1.08, 20.61], [-17.41, 1.17, 20.85], [-15.19, 1.58, 22.03], [-16.82, 1.68, 22.32], [-17.13, 3.25, 22.51], [-14.83, 4.44, 23.26], [-17.22, 0.68, 23.5], [-8.44, 4.16, 43.09], [-6.61, 5.5, 43.29], [-6.61, 2.83, 43.3], [-6.61, 1.37, 41.41], [-8.44, 2.79, 41.29], [-8.44, 5.53, 41.29], [-8.44, 4.16, 39.34], [-6.62, 0.01, 39.37], [-6.62, 2.73, 39.37], [-6.62, 1.37, 37.41], [-8.44, 2.79, 37.41], [-8.44, 5.52, 37.41], [-8.44, 4.16, 35.46], [-6.62, 0.0, 35.46], [-6.62, 2.73, 35.46], [-6.62, 1.37, 33.51], [-8.44, 2.79, 33.51], [-8.44, 5.52, 33.51], [-8.44, 4.16, 31.56], [-6.62, 0.0, 31.56], [-6.62, 2.73, 31.56], [-6.6, 1.36, 29.63], [-8.42, 2.78, 29.66], [-8.41, 5.53, 29.68], [-8.46, 4.15, 27.73], [-6.67, -0.0, 27.7], [-6.65, 2.73, 27.66], [-6.84, 1.34, 25.78], [-8.63, 2.8, 25.73], [-8.69, 5.47, 25.9], [-12.1, 4.16, 43.09], [-10.27, 5.5, 43.29], [-10.27, 2.83, 43.3], [-10.27, 1.37, 41.41], [-12.1, 2.79, 41.29], [-12.1, 5.53, 41.29], [-12.1, 4.16, 39.34], [-10.27, 0.01, 39.37], [-10.27, 2.73, 39.37], [-10.27, 1.37, 37.41], [-12.1, 2.79, 37.41], [-12.1, 5.52, 37.41], [-12.1, 4.16, 35.46], [-10.27, 0.0, 35.46], [-10.27, 2.73, 35.46], [-10.27, 1.37, 33.51], [-12.1, 2.79, 33.51], [-12.1, 5.52, 33.51], [-12.1, 4.16, 31.56], [-10.27, 0.0, 31.56], [-10.27, 2.73, 31.56], [-10.28, 1.37, 29.73], [-12.13, 2.78, 29.66], [-12.13, 5.53, 29.68], [-12.09, 4.16, 27.72], [-10.28, -0.0, 27.92], [-10.27, 2.76, 27.87], [-10.28, 1.39, 26.14], [-11.92, 2.81, 25.74], [-11.88, 5.49, 25.89], [-15.75, 4.16, 43.09], [-13.92, 5.5, 43.29], [-13.92, 2.83, 43.3], [-13.93, 1.37, 41.41], [-15.75, 2.79, 41.29], [-15.75, 5.53, 41.29], [-15.76, 4.16, 39.34], [-13.93, 0.01, 39.37], [-13.93, 2.73, 39.37], [-13.93, 1.37, 37.41], [-15.75, 2.79, 37.41], [-15.75, 5.52, 37.41], [-15.75, 4.16, 35.46], [-13.93, 0.0, 35.46], [-13.93, 2.73, 35.46], [-13.93, 1.37, 33.51], [-15.75, 2.79, 33.51], [-15.75, 5.52, 33.51], [-15.75, 4.16, 31.56], [-13.93, 0.0, 31.56], [-13.93, 2.73, 31.56], [-13.95, 1.37, 29.62], [-15.77, 2.8, 29.56], [-15.77, 5.51, 29.58], [-15.7, 4.17, 27.55], [-13.88, 0.02, 27.69], [-13.89, 2.74, 27.65], [-13.7, 1.36, 25.75], [-15.55, 2.77, 25.47], [-15.52, 5.55, 25.66], [-1.13, 4.16, 43.09], [-17.58, 5.5, 43.29], [-17.58, 2.83, 43.3], [-17.58, 1.37, 41.41], [-1.13, 2.79, 41.29], [-1.13, 5.53, 41.29], [-1.13, 4.16, 39.34], [-17.58, 0.01, 39.37], [-17.58, 2.73, 39.37], [-17.58, 1.37, 37.41], [-1.13, 2.79, 37.41], [-1.13, 5.52, 37.41], [-1.13, 4.16, 35.46], [-17.58, 0.0, 35.46], [-17.58, 2.73, 35.46], [-17.58, 1.37, 33.51], [-1.13, 2.79, 33.51], [-1.13, 5.52, 33.51], [-1.13, 4.16, 31.56], [-17.58, 0.0, 31.56], [-17.58, 2.73, 31.56], [-17.58, 1.37, 29.56], [-1.13, 2.79, 29.52], [-1.13, 5.52, 29.54], [-1.13, 4.17, 27.5], [-17.53, 0.01, 27.56], [-17.54, 2.77, 27.52], [-17.46, 1.37, 25.64], [-1.13, 2.78, 25.44], [-1.12, 0.03, 25.64], [-4.79, 4.16, 43.09], [-2.96, 5.5, 43.29], [-2.96, 2.83, 43.3], [-2.96, 1.37, 41.41], [-4.79, 2.79, 41.29], [-4.79, 5.53, 41.29], [-4.79, 4.16, 39.34], [-2.96, 0.01, 39.37], [-2.96, 2.73, 39.37], [-2.96, 1.37, 37.41], [-4.79, 2.79, 37.41], [-4.79, 5.52, 37.41], [-4.79, 4.16, 35.46], [-2.96, 0.0, 35.46], [-2.96, 2.73, 35.46], [-2.96, 1.37, 33.51], [-4.79, 2.79, 33.51], [-4.79, 5.52, 33.51], [-4.79, 4.16, 31.56], [-2.96, 0.0, 31.56], [-2.96, 2.73, 31.56], [-2.95, 1.36, 29.56], [-4.77, 2.79, 29.57], [-4.77, 5.51, 29.58], [-4.83, 4.16, 27.56], [-2.99, 0.0, 27.57], [-2.99, 2.76, 27.53], [-3.07, 1.36, 25.66], [-4.99, 2.76, 25.5], [-4.99, 5.55, 25.69]], "largest_force_eV_per_A": 0.053}, "run_times": ["structure search with the learned potential PET-MAD and D3 (270 atoms): 702 s on 16 vCPUs (AMD EPYC).", "r²SCAN+rVV10 potentials and edges of a bulk crystal in our DFT code, 2 runs (3 to 20 atoms): 9 to 14 s each on 16 vCPUs (AMD EPYC, Intel Xeon).", "HSE06 band edges of a bulk crystal in our DFT code, 2 runs (3 to 20 atoms): 5 to 12 s each on 16 vCPUs (AMD EPYC, Intel Xeon).", "r²SCAN+rVV10 relaxation of a slab in our DFT code, 3 runs (120 to 270 atoms): 130 to 2,057 s each on 16 vCPUs (AMD EPYC).", "r²SCAN+rVV10 single point of a slab in our DFT code, 3 runs (120 to 270 atoms): 77 to 412 s each on 16 vCPUs (AMD EPYC, Intel Xeon)."]}